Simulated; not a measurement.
{"formula": "Sc4MgIr3", "space_group": "R-3m", "property": "Bader charges", "method": {"name": "r²SCAN, with Bader's analysis of the density", "program": "our DFT code", "known_error": "In our tests on over 100 crystals, our DFT code's and VASP's mean charges of an element differed by 0.01 e in the median, and by about 0.3 e at most, in perchlorates, where our DFT code's match a calculation with all the electrons."}, "notes": ["Sites are numbered by element in the order of the structure's list, and are given only where an element's atoms differ by 0.05 e or more.", "A Bader charge is not an oxidation state: in a salt it's usually smaller, and in an alloy it also counts how the atoms share the space.", "Our own script averages the atoms' charges, and gives any maximum of the density on a bond between two like atoms of a non-metal or metalloid to those atoms.", "Electrons between the atoms, as in an electride, count as an atom's unless the density has a maximum there.", "The values leave out spin–orbit coupling."], "structure": {"cell": {"a": 4.605, "c": 22.812}, "sites": [["Sc", "6c", 0, 0, 0.129], ["Sc", "6c", 0, 0, 0.3799], ["Mg", "3a", 0, 0, 0], ["Ir", "3b", 0, 0, 0.5], ["Ir", "6c", 0, 0, 0.2523]], "relaxed_in": "r²SCAN", "starting_structure": "a guess, made by putting other elements into another crystal's structure, and relaxing or resizing it with learned potentials"}, "values": {"mean_charges_e": {"Sc": 1.55, "Mg": 1.41, "Ir": -2.53}, "charges_of_unlike_sites_e": {"Sc1": 1.59, "Sc2": 1.5, "Ir1": -1.85, "Ir2": -2.87}, "mean_basin_volumes_Å3": {"Sc": 10.5, "Mg": 6.7, "Ir": 30.4}}, "ground_state": {"method": "r²SCAN", "program": "our DFT code", "energy_above_hull_meV_per_atom": 0, "magnetic_order": "none"}, "run_times": {"this_property": ["Our DFT code, r²SCAN single point with Bader charges (8 atoms, 784 k-points): 19 s on 4 vCPUs (AMD EPYC)."]}}